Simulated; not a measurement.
{"material": "P-4m2 Ga₂AsP(100) [zincblende (110)] on I4₁/a SrAu₂O₄(110)", "family": "junctions of semiconductors and insulators", "design": {"substrate": "SrAu2O4", "film": "Ga2AsP", "fit": 1}, "method": "One abrupt interface between two stoichiometric slabs in vacuum, at 0 K, with the film strained to the substrate. Indices are on the axes of each space group's standard setting. Each crystal was relaxed beforehand in r²SCAN+rVV10 in VASP. The learned potential PET-MAD ranked its faces and endings, and with D3 chose the arrangement, and but for magnetic metals and some other magnets set the film's thinning and inner displacements and each slab's far face, which DFT holds as they are. r²SCAN+rVV10 in our DFT code (PAW, 480 eV, dipole correction) relaxed up to 6 Å on each side of the interface, and the same atoms of each slab alone, for up to three pairs of endings. The values are those of the pair with the highest work of separation less the cost of its two cuts, which is the potential's less what the bare slabs gain in DFT. Band edges are those of the unstrained bulk crystals in HSE06, plus any spin–orbit shift from r²SCAN in VASP, lined up by the atoms' potentials in each slab's middle, and followed to the interface along any field there.", "check_against_measurements": {"summary": "The valence offsets were compared with published measurements on 103 pairs, whatever face was measured, and the conduction offsets on 40, many of them derived from measured gaps. They were 0.91 and 0.93 eV off (root mean square). Half of the valence offsets were within 0.38 eV, but 19 missed by over 1 eV, and the worst by 3.9 eV. Sorted afterwards, those with a face that is said to be made neutral by a partly filled plane, or with a warning of a field, did no better than predicting no change, and those with a gap of over 6 eV were about 1.2 eV off. The work and the dipole are unchecked. About a fifth of the library was added after this comparison: most of its magnets, ordered alloys and semimetals, every crystal of over 24 atoms, and those with Pr, Nd or a noble gas.", "properties": {"valence offset": {"bar": "missed, with a mean error in a change of 0.92 eV, against a bar of 0.35 and 1.76 for predicting no change", "least_change_taken_as_resolved": "0.95 eV"}, "conduction offset": {"bar": "missed, with a mean error in a change of 0.70 eV, against a bar of 0.35 and 1.42 for predicting no change", "least_change_taken_as_resolved": "0.95 eV"}}}, "known_limit": "Our DFT code often warns that a k-mesh, which is shifted off Γ, lacks the crystal's symmetry. For 107 bulk crystals with that warning, the HSE06 gaps were within 0.1 eV of VASP's. Its effect on the slabs is untested.", "warnings": ["Under this face, Ga₂AsP's ordered cell has planes with unlike shares of As and P, where a random alloy's are alike. So its bare levels and the values belong to this ordering and ending, and needn't be the alloy's.", "Ga₂AsP is a small ordered cell, which stands for a crystal whose mixed atoms are usually disordered. Its gap and band edges may differ from a random one's by a few tenths of an eV.", "Nothing tests how far the two crystals would react in time, or whether this interface could be grown. Other faces, endings or oxygen contents can give very different values."], "caution": "Some of these results are doubtful; see the notes after them.", "substrate": {"formula": "SrAu2O4", "space_group": "I4_1/a", "lattice_lengths_A": [6.176, 6.176, 10.201], "face": "(110)", "cells_in_the_ending": 1, "outer_planes_before_relaxing": "Au, O₂ at 0.7 Å, SrO at 1.2 Å, O at 1.7 Å (the cut goes through a plane of Au₂, and leaves it partly filled, with Au)", "on_the_relaxed_bare_face": "each element's outermost atom lies at a depth of 0.0 Å for Au, 0.1 Å for O and 0.8 Å for Sr", "hse06_gap_eV": 3.13, "r2scan_rvv10_gap_without_spin_orbit_coupling_eV": 1.93, "spin_orbit_coupling_included": true, "bare_ionisation_energy_eV": 6.53, "bare_electron_affinity_eV": 3.4}, "film": {"formula": "Ga2AsP", "space_group": "P-4m2", "lattice_lengths_A": [3.912, 3.912, 5.561], "face": "(100)", "cells_in_the_ending": 1, "outer_planes_before_relaxing": "GaP, GaAs at 2.0 Å", "on_the_relaxed_bare_face": "each element's outermost atom lies at a depth of 0.0 Å for P, 0.5 Å for Ga and 2.1 Å for As", "note": "The lattice lengths are the unstrained crystal's, and the bare levels the strained film's.", "hse06_gap_eV": 1.76, "r2scan_rvv10_gap_without_spin_orbit_coupling_eV": 1.45, "spin_orbit_coupling_included": true, "bare_ionisation_energy_eV": 5.42, "bare_electron_affinity_eV": 3.66}, "fit": "4 cells of Ga₂AsP(100) on 2 of SrAu₂O₄(110), with [01-1] along [1-11], in 89.1 Å² and 222 atoms; the film is strained by +3.7% and −1.3% in the plane and −0.4% along its normal", "values": {"valence_offset_eV": 1.72, "conduction_offset_eV": 0.35, "work_of_separation_J_per_m2": 2.6, "shortest_distance_across_A": 1.55, "interface_dipole_eV": 0.61, "alignment": "staggered (type II), with the lower conduction edge in SrAu₂O₄ and the higher valence edge in Ga₂AsP"}, "standard_errors": {"valence_offset_eV": 0.07, "conduction_offset_eV": 0.07, "interface_dipole_eV": 0.07}, "definitions": {"valence_offset_eV": "The film's valence edge less the substrate's.", "conduction_offset_eV": "The film's conduction edge less the substrate's.", "work_of_separation_J_per_m2": "The energy to part the interface into two relaxed slabs, with the film still strained.", "shortest_distance_across_A": "The shortest distance between an atom of the substrate and one of the film.", "interface_dipole_eV": "How far joining raises the film's levels against the substrate's, from where a common vacuum level puts them.", "standard_errors": "Rough allowances for tied endings, a field in a slab, charge in r²SCAN's bands or a semimetal's gap on the k-mesh. They aren't statistical, and leave out the method's own error."}, "search": ["the learned potential PET-MAD, with D3's dispersion, relaxed 32 placings of 2 pairs of endings, and has a work of separation of 2.57 J/m² for this one", "SrAu₂O₄ ends, before relaxing and in one cell of its face, in Au, O₂ at 0.7 Å, SrO at 1.2 Å, O at 1.7 Å (the cut goes through a plane of Au₂, and leaves it partly filled, with Au)", "Ga₂AsP ends, before relaxing and in one cell of its face, in GaP, GaAs at 2.0 Å", "Ga₂AsP's indices are on its ordered cell's axes, and its (100) is the (110) face of its parent zincblende"], "other_endings": ["in the same DFT with Ga₂AsP ending in GaAs, GaP at 2.0 Å, which ranks 0.82 J/m² behind: valence offset +1.26 eV, conduction offset −0.10 eV, dipole +0.16 eV and work of separation 1.78 J/m², with a bare ionisation energy of 5.42 eV for Ga₂AsP and As–O nearest across (its joined cell's furthest atom, of As, moved 0.76 Å; less sure, for a field in a slab and states deep in a bare slab's gap)"], "bonding": "shortest distance across 1.55 Å (P–O, the film's atom first); contacts within 1.17 times their covalent radii and 0.7 Å of both atoms' shortest: P–O 2.2 per nm² at 1.55–1.61 Å, Ga–O 3.4 per nm² at 1.84–1.89 Å, P–Au 1.1 per nm² at 2.25 Å, Ga–Au 1.1 per nm² at 2.52 Å, P–Sr 1.1 per nm² at 2.87 Å", "structure": {"cell_A": [[6.714, 0.0, 0.0], [-2.069, 13.269, 0.0], [0.0, 0.0, 56.0]], "symbols": "Au O O Sr O O Au Au O O Sr O O Au Au O O Sr O O Au Au O O Sr O O Au Au O O Sr O O Au Au O O Sr O O Au Au O O Sr O O Au Au O O Sr O O Au Au O O Sr O O Au Au O O Sr O O Au Au O O Sr O O Au Au O O Sr O O Au Au O O Sr O O Au Au O O Sr O O Au Au O O Sr O O Au Au O O Sr O O Au Au O O Sr O O Au Au O O Sr O O Au Ga As Ga P Ga As Ga P Ga As Ga P Ga As Ga P Ga As Ga P Ga As Ga P Ga As Ga P Ga As Ga P Ga As Ga P Ga As Ga P Ga As Ga P Ga As Ga P Ga As Ga P Ga As Ga P Ga As Ga P Ga As Ga P Ga As Ga P Ga As Ga P Ga As Ga P Ga As Ga P Ga As Ga P Ga As Ga P Ga As Ga P Ga As Ga P", "substrate_atoms": 126, "positions_from_the_learned_potential_A": [[0.88, 2.78, 6.8], [2.27, 1.51, 7.12], [5.89, 2.56, 7.55], [4.53, 13.19, 7.95], [4.19, 0.12, 8.19], [4.47, 4.5, 8.61], [2.6, 4.98, 8.91], [3.2, 1.68, 8.88], [0.69, 5.54, 9.39], [2.1, 3.19, 9.65], [6.16, 3.36, 9.96], [-0.01, 0.77, 10.31], [4.2, 1.76, 10.62], [5.03, 0.01, 11.12], [1.67, 0.0, 11.08], [4.81, 4.88, 11.64], [2.31, 5.88, 11.89], [2.83, 3.32, 12.14], [0.24, 3.44, 12.48], [1.61, 1.11, 12.77], [-0.26, 1.66, 13.27], [-0.78, 4.98, 13.27], [4.59, 2.21, 13.78], [4.92, 6.51, 14.07], [3.36, 0.0, 14.37], [2.84, 4.08, 14.66], [0.33, 5.08, 14.95], [1.16, 3.32, 15.46], [4.52, 3.32, 15.46], [1.99, 1.56, 15.97], [6.2, 2.55, 16.25], [0.0, -0.0, 16.55], [4.12, 0.12, 16.85], [4.45, 4.43, 17.13], [2.58, 4.98, 17.64], [3.1, 1.66, 17.64], [0.72, 5.52, 18.15], [2.08, 3.2, 18.44], [-0.52, 3.32, 18.73], [0.0, 0.77, 19.03], [4.21, 1.76, 19.32], [5.04, -0.0, 19.82], [0.64, 6.63, 19.82], [4.83, 4.88, 20.33], [2.32, 5.87, 20.62], [2.84, 3.35, 20.91], [0.27, 3.47, 21.2], [1.61, 1.13, 21.49], [-0.26, 1.68, 21.95], [-0.76, 4.99, 21.99], [4.58, 2.26, 22.51], [4.9, 6.5, 22.81], [3.42, 0.01, 23.13], [2.96, 4.21, 23.52], [0.39, 5.12, 23.66], [1.23, 3.35, 24.11], [4.64, 3.3, 24.21], [2.01, 1.56, 24.56], [6.3, 2.41, 24.74], [-2.0, 13.23, 24.88], [4.37, 0.38, 25.7], [5.02, 4.28, 26.08], [2.69, 2.42, 26.35], [-0.16, 9.42, 6.8], [1.24, 8.14, 7.12], [4.86, 9.2, 7.55], [5.56, 6.56, 7.95], [3.16, 6.75, 8.19], [3.44, 11.14, 8.61], [1.57, 11.62, 8.91], [2.17, 8.32, 8.88], [-0.34, 12.18, 9.39], [1.07, 9.82, 9.65], [5.12, 9.99, 9.96], [-1.04, 7.41, 10.31], [3.17, 8.39, 10.62], [4.0, 6.64, 11.12], [0.64, 6.64, 11.08], [3.78, 11.52, 11.64], [1.27, 12.51, 11.89], [1.79, 9.95, 12.14], [-0.79, 10.07, 12.48], [0.57, 7.74, 12.77], [5.42, 8.29, 13.27], [-1.81, 11.61, 13.27], [3.56, 8.84, 13.78], [3.89, 13.15, 14.07], [2.32, 6.63, 14.37], [1.81, 10.72, 14.66], [-0.7, 11.71, 14.95], [0.13, 9.95, 15.46], [3.48, 9.95, 15.46], [0.96, 8.19, 15.97], [5.16, 9.18, 16.25], [-1.03, 6.63, 16.55], [3.08, 6.75, 16.85], [3.41, 11.06, 17.13], [1.55, 11.61, 17.64], [2.06, 8.29, 17.64], [-0.32, 12.16, 18.15], [1.05, 9.83, 18.44], [-1.55, 9.95, 18.73], [-1.03, 7.4, 19.03], [3.17, 8.39, 19.32], [4.0, 6.63, 19.82], [-0.39, 13.27, 19.82], [3.8, 11.51, 20.33], [1.29, 12.5, 20.62], [1.82, 9.96, 20.93], [-0.77, 10.02, 21.19], [0.58, 7.73, 21.52], [5.42, 8.28, 22.01], [-1.76, 11.57, 21.94], [3.55, 8.83, 22.56], [3.87, 13.13, 22.63], [2.33, 6.67, 23.13], [1.93, 10.73, 23.54], [-0.57, 11.63, 23.57], [0.22, 9.9, 24.24], [3.61, 9.89, 24.27], [0.99, 8.17, 25.03], [5.27, 9.03, 24.9], [5.65, 6.57, 25.14], [3.5, 6.82, 26.15], [3.73, 11.08, 25.89], [1.27, 11.94, 26.37], [5.99, 4.55, 48.47], [3.54, 0.23, 49.2], [4.56, 1.05, 47.09], [4.56, 3.48, 46.96], [5.66, 4.33, 45.01], [3.42, 0.19, 45.06], [4.54, 1.07, 43.09], [4.55, 3.5, 43.09], [5.64, 4.31, 41.14], [3.4, 0.17, 41.14], [4.54, 1.07, 39.19], [4.55, 3.5, 39.19], [5.64, 4.31, 37.24], [3.4, 0.17, 37.24], [4.54, 1.07, 35.29], [4.55, 3.5, 35.29], [5.64, 4.31, 33.34], [3.4, 0.17, 33.35], [4.58, 1.06, 31.39], [4.51, 3.51, 31.4], [5.55, 4.48, 29.51], [3.5, 0.22, 29.43], [4.87, 0.93, 27.42], [4.54, 3.45, 27.37], [3.79, 7.87, 48.47], [1.34, 3.55, 49.2], [2.36, 4.36, 47.09], [2.36, 6.8, 46.96], [3.46, 7.65, 45.01], [1.23, 3.51, 45.06], [2.35, 4.39, 43.09], [2.35, 6.82, 43.09], [3.45, 7.63, 41.14], [1.2, 3.48, 41.14], [2.35, 4.39, 39.19], [2.35, 6.82, 39.19], [3.45, 7.63, 37.24], [1.2, 3.48, 37.24], [2.35, 4.39, 35.29], [2.35, 6.82, 35.29], [3.45, 7.63, 33.34], [1.2, 3.48, 33.35], [2.33, 4.42, 31.43], [2.38, 6.81, 31.37], [3.57, 7.58, 29.44], [1.04, 3.44, 29.59], [2.25, 4.39, 27.81], [2.58, 6.7, 27.39], [1.59, 11.18, 48.47], [-0.85, 6.87, 49.2], [0.16, 7.68, 47.09], [0.17, 10.11, 46.96], [1.27, 10.97, 45.01], [-0.97, 6.82, 45.06], [0.15, 7.71, 43.09], [0.15, 10.13, 43.09], [1.25, 10.95, 41.14], [-0.99, 6.8, 41.14], [0.15, 7.71, 39.19], [0.15, 10.13, 39.19], [1.25, 10.95, 37.24], [-0.99, 6.8, 37.24], [0.15, 7.71, 35.29], [0.15, 10.13, 35.29], [1.25, 10.95, 33.34], [-0.99, 6.8, 33.35], [0.13, 7.64, 31.28], [0.15, 10.09, 31.44], [1.26, 10.99, 29.56], [-0.84, 6.87, 29.13], [1.01, 8.35, 26.87], [0.19, 10.37, 27.57], [1.47, 1.23, 48.47], [3.67, 10.19, 49.2], [4.68, 11.0, 47.09], [0.04, 0.16, 46.96], [1.14, 1.02, 45.01], [3.55, 10.14, 45.06], [4.67, 11.02, 43.09], [0.03, 0.18, 43.09], [1.12, 1.0, 41.14], [3.52, 10.12, 41.14], [4.67, 11.02, 39.19], [0.03, 0.18, 39.19], [1.12, 1.0, 37.24], [3.52, 10.12, 37.24], [4.67, 11.02, 35.29], [0.03, 0.18, 35.29], [1.12, 1.0, 33.34], [3.52, 10.12, 33.35], [4.68, 10.97, 31.37], [0.04, 0.13, 31.49], [1.2, 0.94, 29.63], [3.5, 10.05, 29.43], [4.62, 11.02, 27.49], [0.28, 0.12, 27.74]], "relaxed_positions_A": [[0.88, 2.78, 6.8], [2.27, 1.51, 7.12], [5.89, 2.56, 7.55], [4.53, 13.19, 7.95], [4.19, 0.12, 8.19], [4.47, 4.5, 8.61], [2.6, 4.98, 8.91], [3.2, 1.68, 8.88], [0.69, 5.54, 9.39], [2.1, 3.19, 9.65], [6.16, 3.36, 9.96], [-0.01, 0.77, 10.31], [4.2, 1.76, 10.62], [5.03, 0.01, 11.12], [1.67, 0.0, 11.08], [4.81, 4.88, 11.64], [2.31, 5.88, 11.89], [2.83, 3.32, 12.14], [0.24, 3.44, 12.48], [1.61, 1.11, 12.77], [-0.26, 1.66, 13.27], [-0.78, 4.98, 13.27], [4.59, 2.21, 13.78], [4.92, 6.51, 14.07], [3.36, 0.0, 14.37], [2.84, 4.08, 14.66], [0.33, 5.08, 14.95], [1.16, 3.32, 15.46], [4.52, 3.32, 15.46], [1.99, 1.56, 15.97], [6.2, 2.55, 16.25], [0.0, 0.0, 16.55], [4.12, 0.12, 16.85], [4.45, 4.43, 17.13], [2.58, 4.98, 17.64], [3.1, 1.66, 17.64], [0.72, 5.52, 18.15], [2.08, 3.2, 18.44], [-0.52, 3.32, 18.73], [0.0, 0.77, 19.03], [4.21, 1.76, 19.32], [5.04, 0.0, 19.82], [0.64, 6.63, 19.82], [4.83, 4.88, 20.33], [2.32, 5.87, 20.62], [2.84, 3.35, 20.91], [0.27, 3.47, 21.2], [1.6, 1.13, 21.48], [-0.26, 1.69, 21.94], [-0.77, 4.99, 21.99], [4.59, 2.27, 22.5], [4.9, 6.51, 22.79], [3.43, 0.01, 23.13], [2.96, 4.21, 23.51], [0.38, 5.13, 23.65], [1.23, 3.36, 24.11], [4.65, 3.31, 24.2], [2.01, 1.58, 24.54], [6.31, 2.44, 24.75], [-1.98, 13.25, 24.87], [4.37, 0.4, 25.68], [4.97, 4.3, 26.04], [2.75, 2.31, 26.34], [-0.16, 9.42, 6.8], [1.24, 8.14, 7.12], [4.86, 9.2, 7.55], [5.56, 6.56, 7.95], [3.16, 6.75, 8.19], [3.44, 11.14, 8.61], [1.57, 11.62, 8.91], [2.17, 8.32, 8.88], [-0.34, 12.18, 9.39], [1.07, 9.82, 9.65], [5.12, 9.99, 9.96], [-1.04, 7.41, 10.31], [3.17, 8.39, 10.62], [4.0, 6.64, 11.12], [0.64, 6.64, 11.08], [3.78, 11.52, 11.64], [1.27, 12.51, 11.89], [1.79, 9.95, 12.14], [-0.79, 10.07, 12.48], [0.57, 7.74, 12.77], [5.42, 8.29, 13.27], [-1.81, 11.61, 13.27], [3.56, 8.84, 13.78], [3.89, 13.15, 14.07], [2.32, 6.63, 14.37], [1.81, 10.72, 14.66], [-0.7, 11.71, 14.95], [0.13, 9.95, 15.46], [3.48, 9.95, 15.46], [0.96, 8.19, 15.97], [5.16, 9.18, 16.25], [-1.03, 6.63, 16.55], [3.08, 6.75, 16.85], [3.41, 11.06, 17.13], [1.55, 11.61, 17.64], [2.06, 8.29, 17.64], [-0.32, 12.16, 18.15], [1.05, 9.83, 18.44], [-1.55, 9.95, 18.73], [-1.03, 7.4, 19.03], [3.17, 8.39, 19.32], [4.0, 6.63, 19.82], [-0.39, 13.27, 19.82], [3.8, 11.51, 20.33], [1.29, 12.5, 20.62], [1.82, 9.96, 20.94], [-0.78, 10.03, 21.19], [0.57, 7.73, 21.52], [5.42, 8.28, 22.01], [-1.77, 11.58, 21.94], [3.56, 8.83, 22.55], [3.87, 13.14, 22.62], [2.33, 6.68, 23.16], [1.92, 10.73, 23.52], [-0.57, 11.65, 23.55], [0.22, 9.91, 24.22], [3.61, 9.9, 24.25], [0.98, 8.19, 25.01], [5.26, 9.05, 24.9], [5.64, 6.57, 25.12], [3.44, 6.81, 26.02], [3.73, 11.1, 25.84], [1.26, 11.97, 26.35], [6.02, 4.53, 48.44], [3.57, 0.21, 49.16], [4.58, 1.02, 47.06], [4.59, 3.46, 46.92], [5.69, 4.31, 44.98], [3.45, 0.17, 45.03], [4.57, 1.05, 43.06], [4.58, 3.48, 43.06], [5.67, 4.29, 41.11], [3.43, 0.14, 41.11], [4.57, 1.05, 39.16], [4.58, 3.48, 39.16], [5.67, 4.29, 37.21], [3.43, 0.14, 37.21], [4.57, 1.05, 35.26], [4.58, 3.48, 35.26], [5.67, 4.29, 33.31], [3.43, 0.14, 33.31], [4.62, 1.06, 31.38], [4.54, 3.5, 31.36], [5.59, 4.49, 29.48], [3.53, 0.2, 29.42], [4.88, 0.93, 27.42], [4.53, 3.47, 27.35], [3.82, 7.85, 48.44], [1.37, 3.53, 49.16], [2.39, 4.34, 47.06], [2.39, 6.78, 46.92], [3.49, 7.63, 44.98], [1.26, 3.48, 45.03], [2.38, 4.37, 43.06], [2.38, 6.79, 43.06], [3.48, 7.61, 41.11], [1.23, 3.46, 41.11], [2.38, 4.37, 39.16], [2.38, 6.79, 39.16], [3.48, 7.61, 37.21], [1.23, 3.46, 37.21], [2.38, 4.37, 35.26], [2.38, 6.79, 35.26], [3.48, 7.61, 33.31], [1.23, 3.46, 33.31], [2.36, 4.42, 31.4], [2.4, 6.8, 31.33], [3.57, 7.53, 29.36], [1.07, 3.43, 29.55], [2.26, 4.35, 27.73], [2.55, 6.67, 27.28], [1.62, 11.16, 48.44], [-0.82, 6.85, 49.16], [0.19, 7.66, 47.06], [0.2, 10.09, 46.92], [1.3, 10.95, 44.98], [-0.94, 6.8, 45.03], [0.18, 7.69, 43.06], [0.18, 10.11, 43.06], [1.28, 10.93, 41.11], [-0.97, 6.78, 41.11], [0.18, 7.69, 39.16], [0.18, 10.11, 39.16], [1.28, 10.93, 37.21], [-0.97, 6.78, 37.21], [0.18, 7.69, 35.26], [0.18, 10.11, 35.26], [1.28, 10.93, 33.31], [-0.97, 6.78, 33.31], [0.15, 7.64, 31.25], [0.17, 10.08, 31.41], [1.28, 10.98, 29.54], [-0.81, 6.88, 29.07], [0.97, 8.36, 26.86], [0.18, 10.4, 27.55], [1.5, 1.21, 48.44], [3.69, 10.16, 49.16], [4.71, 10.98, 47.06], [0.07, 0.14, 46.92], [1.17, 1.0, 44.98], [3.58, 10.12, 45.03], [4.7, 11.0, 43.06], [0.06, 0.16, 43.06], [1.15, 0.98, 41.11], [3.55, 10.1, 41.11], [4.7, 11.0, 39.16], [0.06, 0.16, 39.16], [1.15, 0.98, 37.21], [3.55, 10.1, 37.21], [4.7, 11.0, 35.26], [0.06, 0.16, 35.26], [1.15, 0.98, 33.31], [3.55, 10.1, 33.31], [4.69, 10.94, 31.33], [0.06, 0.11, 31.46], [1.23, 0.94, 29.61], [3.5, 10.02, 29.37], [4.61, 11.03, 27.45], [0.29, 0.13, 27.73]], "largest_force_eV_per_A": 0.087}, "notes_on_the_results": {"warnings": ["The slab of SrAu₂O₄ carries a field, by which its levels are put 0.50 eV lower at the interface than in its middle. The values are less sure for that.", "Alone, the slab of SrAu₂O₄ has states deep in its gap, as a face that isn't fully reconstructed does. Its bare levels, the dipole and the work may therefore be far from a real surface's, and so may the line-up where the crystals hardly bond.", "The joined cell has rearranged, moving an atom of Au in SrAu₂O₄ by 3.8 Å and an atom of Ga in Ga₂AsP by 1.2 Å, and another search could end elsewhere.", "The crystals have begun to react or mix, and the values include that. These atoms have lost at least half of their shortest bonds to their own crystal, and are bonded to the other: 1 O of SrAu₂O₄ (from Au to Ga), 1 O of SrAu₂O₄ (from Au to P) and 1 Au of SrAu₂O₄ (from O to P)."]}, "run_times": ["structure search with the learned potential PET-MAD and D3 (222 atoms): 450 s on 16 vCPUs (Intel Xeon).", "r²SCAN+rVV10 potentials and edges of a bulk crystal in our DFT code, 2 runs (4 to 14 atoms): 7 s each on 16 vCPUs (AMD EPYC, Intel Xeon).", "HSE06 band edges of a bulk crystal in our DFT code, 2 runs (4 to 14 atoms): 6 to 14 s each on 16 vCPUs (AMD EPYC).", "r²SCAN+rVV10 relaxation of a slab in our DFT code, 5 runs (96 to 222 atoms): 120 to 2,784 s each on 16 vCPUs (AMD EPYC).", "r²SCAN+rVV10 single point of a slab in our DFT code, 5 runs (96 to 222 atoms): 82 to 460 s each on 16 vCPUs (AMD EPYC)."]}